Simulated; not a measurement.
{"series": "O replaced by 2 F (3 for each (1×1) cell), on bare (-111) faces of the class: oxide", "what_changes": "the material, and with it the slab's cell and thickness", "about": "These values are gathered from the members' own records, and the series may have further members that aren't given here. A pair of members is compared in the methods that have both. The methods disagree on it if two put it in opposite orders, each by more than any stated margin, and it's otherwise too close to tell if one is within that margin. Signs are counted likewise. A percentage is null where the mean size is within the margin. Agreement between methods doesn't show that they're right.", "quantities": [{"quantity": "the mean energy of O(surface) + 2 HF(g) → 2 F(surface) + H₂O(g), in eV", "methods_and_checks": ["r²SCAN+rVV10, on the lowest structures that a search on learned potentials and DFT's relaxations found. A mean or a change counts from the starting surface. RPBE, rev-vdW-DF2 and HSE06 are single points on the r²SCAN+rVV10 structures and lattice, and of those only rev-vdW-DF2 has dispersion. The cell keeps the untreated lattice, so a modified layer can be strained. Energies have no zero-point, thermal or spin–orbit terms, and none is a barrier. These values haven't been checked against measurements."], "members": [{"member": "bare monoclinic HfO₂(-111), at 6.9 per nm²", "note": "Back bonds broken in the cell, besides those of the atoms that were exchanged: 0. Added atoms that lie beneath a neighbour: 6.", "r²SCAN+rVV10": -1.92, "RPBE": -1.34, "rev-vdW-DF2": -1.64, "HSE06": -1.64}, {"member": "bare monoclinic ZrO₂(-111), at 6.8 per nm²", "note": "Back bonds broken in the cell, besides those of the atoms that were exchanged: 0. Added atoms that lie beneath a neighbour: 5.", "r²SCAN+rVV10": -1.93, "RPBE": -1.32, "rev-vdW-DF2": -1.66, "HSE06": -1.63}], "agreement": {"margin": 0.03, "all methods": {"on_each_member's_sign": {"agree": 2, "disagree": 0}, "on_each_pair's_order": {"agree": 0, "disagree": 0, "too_close_to_tell": 1}}, "RPBE against r²SCAN+rVV10": {"on_each_member's_sign": {"agree": 2, "disagree": 0}, "on_each_pair's_order": {"agree": 0, "disagree": 0, "too_close_to_tell": 1}, "mean_difference": 0.595, "mean_absolute_difference_as_percent_of_the_mean_size": 30.9, "mean_absolute_difference_in_changes_between_members_as_percent_of_their_mean_size": null}, "rev-vdW-DF2 against r²SCAN+rVV10": {"on_each_member's_sign": {"agree": 2, "disagree": 0}, "on_each_pair's_order": {"agree": 0, "disagree": 0, "too_close_to_tell": 1}, "mean_difference": 0.275, "mean_absolute_difference_as_percent_of_the_mean_size": 14.3, "mean_absolute_difference_in_changes_between_members_as_percent_of_their_mean_size": null}, "HSE06 against r²SCAN+rVV10": {"on_each_member's_sign": {"agree": 2, "disagree": 0}, "on_each_pair's_order": {"agree": 0, "disagree": 0, "too_close_to_tell": 1}, "mean_difference": 0.29, "mean_absolute_difference_as_percent_of_the_mean_size": 15.1, "mean_absolute_difference_in_changes_between_members_as_percent_of_their_mean_size": null}}}, {"quantity": "the rise of the vacuum level over the slab's inside, in eV", "methods_and_checks": ["r²SCAN+rVV10, on the lowest structures that a search on learned potentials and DFT's relaxations found. A mean or a change counts from the starting surface. RPBE, rev-vdW-DF2 and HSE06 are single points on the r²SCAN+rVV10 structures and lattice, and of those only rev-vdW-DF2 has dispersion. The cell keeps the untreated lattice, so a modified layer can be strained. Energies have no zero-point, thermal or spin–orbit terms, and none is a barrier. These values haven't been checked against measurements. A rebuilt layer's shift of levels depends on the structure that its search ended in, which all the methods share. In 76 such layers a second search moved it by a mean 22% (0.24 eV) in r²SCAN+rVV10, and by up to 2 eV, with a change of sign. It moved 78 plain overlayers' shifts by a mean 4%, and seven of those by 0.05 to 0.5 eV."], "members": [{"member": "bare monoclinic HfO₂(-111), at 6.9 per nm²", "r²SCAN+rVV10": 2.6, "RPBE": 2.5, "rev-vdW-DF2": 2.43, "HSE06": 2.81}, {"member": "bare monoclinic ZrO₂(-111), at 6.8 per nm²", "r²SCAN+rVV10": 2.2, "RPBE": 2.11, "rev-vdW-DF2": 2.07, "HSE06": 2.37}], "agreement": {"margin": 0.03, "all methods": {"on_each_member's_sign": {"agree": 2, "disagree": 0}, "on_each_pair's_order": {"agree": 1, "disagree": 0}}, "RPBE against r²SCAN+rVV10": {"on_each_member's_sign": {"agree": 2, "disagree": 0}, "on_each_pair's_order": {"agree": 1, "disagree": 0}, "mean_difference": -0.095, "mean_absolute_difference_as_percent_of_the_mean_size": 4.0, "mean_absolute_difference_in_changes_between_members_as_percent_of_their_mean_size": 2.5}, "rev-vdW-DF2 against r²SCAN+rVV10": {"on_each_member's_sign": {"agree": 2, "disagree": 0}, "on_each_pair's_order": {"agree": 1, "disagree": 0}, "mean_difference": -0.15, "mean_absolute_difference_as_percent_of_the_mean_size": 6.3, "mean_absolute_difference_in_changes_between_members_as_percent_of_their_mean_size": 10.0}, "HSE06 against r²SCAN+rVV10": {"on_each_member's_sign": {"agree": 2, "disagree": 0}, "on_each_pair's_order": {"agree": 1, "disagree": 0}, "mean_difference": 0.19, "mean_absolute_difference_as_percent_of_the_mean_size": 7.9, "mean_absolute_difference_in_changes_between_members_as_percent_of_their_mean_size": 10.0}}}]}